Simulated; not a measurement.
{"material": "Pm-3m FeCo(110) on R-3m RbErS₂(10-14)", "family": "metals on semiconductors and insulators", "design": {"substrate": "RbErS2", "film": "FeCo", "fit": 1}, "method": "One abrupt interface between two stoichiometric slabs in vacuum, at 0 K, with the film strained to the substrate. Indices are on the axes of each space group's standard setting. Each crystal was relaxed beforehand in r²SCAN+rVV10 in VASP. The learned potential PET-MAD ranked its faces and endings, and with D3 chose the arrangement, and but for magnetic metals and some other magnets set the film's thinning and inner displacements and each slab's far face, which DFT holds as they are. r²SCAN+rVV10 in our DFT code (PAW, 480 eV, dipole correction) relaxed up to 6 Å on each side of the interface, and the same atoms of each slab alone, for up to three pairs of endings. The values are those of the pair with the highest work of separation less the cost of its two cuts, which is the potential's less what the bare slabs gain in DFT. Band edges are those of the unstrained bulk crystals in HSE06, plus any spin–orbit shift from r²SCAN in VASP, lined up by the atoms' potentials in each slab's middle, and followed to the interface along any field there.", "check_against_measurements": {"summary": "The barriers were compared with published measurements on 249 pairs, whatever face was measured and with a pair's two barriers related by its measured gap, and were 0.45 eV off for electrons and 0.53 for holes (root mean square), with the largest misses on wide gaps. Their differences between two substrates under one metal beat predicting none, though for electrons only narrowly without the gaps of over 5 eV, but those between two metals on one substrate didn't: they were 0.44 eV off against 0.38, though 70% of those measured at 0.2 eV or more had the right sign. The works were compared with those of 62 pairs, mostly from liquid drops on ceramics or glass and then raised by 28% (the median by which the solid metals' calculated surface energies exceed their liquids' measured surface tensions), and were 0.76 J/m² too high on average, most of all on nitrides, SiC and diamond, and their differences were worse than predicting none (1.04 against 0.54 J/m²). The dipole is unchecked. Where two metals' barriers were calculated to differ by 0.65 eV or more, the measured difference was typically a third of that, so a ranking of metals is the calculation's, and may not hold in real contacts. The 25 electron barriers that were calculated at 0.6 eV or less, with 1.5 eV or more for holes, were 0.5 eV too low on average. About a fifth of the library was added after this comparison: most of its magnets, ordered alloys and semimetals, every crystal of over 24 atoms, and those with Pr, Nd or a noble gas. Eleven electron barriers with those metals, seven of them Cr's, were then 0.77 eV off, or 0.43 without Cr on BN, which was 2.2 eV too low. Three more were stopped unfinished.", "properties": {"electron barrier": {"bar": "missed, with an error in a change of substrate of 0.63 eV, against a bar of 0.40 and 1.31 for predicting no change", "least_change_taken_as_resolved": "0.65 eV"}, "hole barrier": {"bar": "missed, with an error in a change of substrate of 0.80 eV, against a bar of 0.40 and 1.71 for predicting no change", "least_change_taken_as_resolved": "0.8 eV"}}, "failed": {"a barrier's change between two metals on one substrate": "an error of 0.44 eV, against a bar of 0.40 and 0.38 for predicting no change", "work of separation": "an error in a change of 1.04 J/m², against a bar of 0.45 and 0.54 for predicting no change"}}, "known_limit": "Against measurements of liquid metals on crystals with a gap, this method's works of separation did worse than predicting no change. They are those of ideal, clean faces, and can be many times the measured ones, above all on diamond, SiC and nitrides. Where our DFT code holds a lanthanide's 4f shell in the core, it uses pslibrary's PAW files with an added f projector. That projector was set by agreement with VASP, so a repeat in VASP isn't wholly independent.", "warnings": ["The 4f electrons of Er are held in the core, as for a trivalent atom, by pslibrary's PAW files with an added f projector that was set by agreement with VASP.", "Nothing tests how far the two crystals would react in time, or whether this interface could be grown. Other faces, endings or oxygen contents can give very different values."], "substrate": {"formula": "RbErS2", "space_group": "R-3m", "lattice_lengths_A": [3.999, 3.999, 22.825], "face": "(10-14)", "cells_in_the_ending": 1, "outer_planes_before_relaxing": "RbErS, S at 0.5 Å, RbErS at 3.1 Å", "on_the_relaxed_bare_face": "each element's outermost atom lies at a depth of 0.0 Å for Rb, 0.1 Å for S and 0.5 Å for Er", "hse06_gap_eV": 3.16, "r2scan_rvv10_gap_without_spin_orbit_coupling_eV": 2.63, "spin_orbit_coupling_included": true, "bare_ionisation_energy_eV": 5.13, "bare_electron_affinity_eV": 1.96}, "film": {"formula": "FeCo", "space_group": "Pm-3m", "lattice_lengths_A": [2.828, 2.828, 2.828], "face": "(110)", "cells_in_the_ending": 1, "outer_planes_before_relaxing": "FeCo, FeCo at 2.0 Å", "on_the_relaxed_bare_face": "each element's outermost atom lies at a depth of 0.0 Å for Fe and 0.1 Å for Co", "note": "The lattice lengths are the unstrained crystal's, and the bare levels the strained film's.", "bare_work_function_eV": 4.93}, "fit": "3 cells of FeCo(110) on 1 of RbErS₂(10-14), with [1-10] along [1-210], in 35.6 Å² and 64 atoms; the film is strained by +4.9% and +0.0% in the plane and −2.7% along its normal", "values": {"electron_barrier_eV": 0.63, "hole_barrier_eV": 2.54, "work_of_separation_J_per_m2": 1.33, "shortest_distance_across_A": 2.39, "interface_dipole_eV": 2.34}, "standard_errors": {}, "definitions": {"electron_barrier_eV": "The substrate's conduction edge less the Fermi level.", "hole_barrier_eV": "The Fermi level less the substrate's valence edge.", "work_of_separation_J_per_m2": "The energy to part the interface into two relaxed slabs, with the film still strained.", "shortest_distance_across_A": "The shortest distance between an atom of the substrate and one of the film.", "interface_dipole_eV": "How far joining raises the film's levels against the substrate's, from where a common vacuum level puts them."}, "search": ["the learned potential PET-MAD, with D3's dispersion, relaxed 32 placings, and has a work of separation of 1.41 J/m² for this one", "RbErS₂ ends, before relaxing and in one cell of its face, in RbErS, S at 0.5 Å, RbErS at 3.1 Å", "FeCo ends, before relaxing and in one cell of its face, in FeCo, FeCo at 2.0 Å", "the potential has no spin, and was given Y in place of Er, Cr in place of Fe and Ni in place of Co", "in the search, ferromagnetic FeCo kept its bulk's structure throughout"], "other_endings": [], "bonding": "shortest distance across 2.39 Å (Fe–S, the film's atom first); contacts within 1.17 times their covalent radii and 0.7 Å of both atoms' shortest: Fe–S 8.4 per nm² at 2.39–2.60 Å, Co–S 2.8 per nm² at 2.67 Å, Co–Er 5.6 per nm² at 2.68–3.22 Å, Co–Rb 2.8 per nm² at 3.03 Å", "structure": {"cell_A": [[3.999, 0.0, 0.0], [0.0, 8.9, 0.0], [0.0, 0.0, 44.8]], "symbols": "S Rb Er S S Rb Er S S Rb Er S S Rb Er S S Rb Er S S Rb Er S S Rb Er S Fe Co Fe Co Fe Co Fe Co Fe Co Fe Co Fe Co Fe Co Fe Co Fe Co Fe Co Fe Co Fe Co Fe Co Fe Co Fe Co Fe Co Fe Co", "substrate_atoms": 28, "positions_from_the_learned_potential_A": [[2.0, 0.62, 7.21], [0.01, 6.87, 7.16], [4.0, 2.35, 7.66], [2.0, 4.27, 7.64], [0.0, 2.45, 10.3], [2.0, 8.73, 10.4], [2.0, 4.36, 10.41], [4.0, 6.2, 10.62], [2.0, 4.31, 13.19], [4.0, 1.71, 13.42], [4.0, 6.16, 13.42], [2.0, 8.01, 13.65], [0.0, 6.11, 16.16], [2.0, 3.51, 16.38], [2.0, 7.96, 16.38], [4.0, 0.91, 16.61], [2.0, 7.91, 19.12], [4.0, 5.31, 19.34], [4.0, 0.86, 19.34], [2.0, 2.7, 19.57], [4.0, 0.78, 22.07], [2.01, 7.09, 22.32], [2.0, 2.64, 22.36], [0.0, 4.54, 22.66], [2.0, 2.41, 25.17], [0.03, 8.79, 25.04], [0.0, 4.25, 25.44], [2.23, 6.33, 26.11], [3.78, 7.89, 37.64], [1.78, 0.47, 37.64], [1.78, 7.89, 35.69], [3.78, 0.47, 35.69], [3.78, 7.89, 33.74], [1.78, 0.47, 33.74], [1.78, 7.89, 31.8], [3.78, 0.47, 31.8], [3.78, 7.89, 29.85], [1.78, 0.47, 29.85], [1.78, 7.89, 27.91], [3.78, 0.47, 27.91], [3.78, 1.96, 37.64], [1.78, 3.44, 37.64], [1.78, 1.96, 35.69], [3.78, 3.44, 35.69], [3.78, 1.96, 33.74], [1.78, 3.44, 33.74], [1.78, 1.96, 31.8], [3.78, 3.44, 31.8], [3.78, 1.96, 29.85], [1.78, 3.44, 29.85], [1.78, 1.96, 27.91], [3.78, 3.44, 27.91], [3.78, 4.92, 37.64], [1.78, 6.41, 37.64], [1.78, 4.92, 35.69], [3.78, 6.41, 35.69], [3.78, 4.92, 33.74], [1.78, 6.41, 33.74], [1.78, 4.92, 31.8], [3.78, 6.41, 31.8], [3.78, 4.92, 29.85], [1.78, 6.41, 29.85], [1.78, 4.92, 27.91], [3.78, 6.41, 27.91]], "relaxed_positions_A": [[2.0, 0.62, 7.21], [0.01, 6.87, 7.16], [4.0, 2.35, 7.66], [2.0, 4.27, 7.64], [0.0, 2.45, 10.3], [2.0, 8.73, 10.4], [2.0, 4.36, 10.41], [4.0, 6.2, 10.62], [2.0, 4.31, 13.19], [4.0, 1.71, 13.42], [4.0, 6.16, 13.42], [2.0, 8.01, 13.65], [0.0, 6.11, 16.16], [2.0, 3.51, 16.38], [2.0, 7.96, 16.38], [4.0, 0.91, 16.61], [2.0, 7.91, 19.12], [4.0, 5.31, 19.34], [4.0, 0.86, 19.34], [2.0, 2.7, 19.57], [3.98, 0.8, 22.02], [1.98, 7.07, 22.34], [1.98, 2.65, 22.31], [-0.03, 4.49, 22.66], [1.96, 2.38, 25.0], [-0.03, 8.76, 25.02], [-0.04, 4.14, 25.43], [1.96, 6.18, 25.98], [3.93, 7.85, 37.61], [1.93, 0.44, 37.61], [1.93, 7.85, 35.66], [3.93, 0.44, 35.66], [3.93, 7.85, 33.72], [1.93, 0.44, 33.72], [1.93, 7.86, 31.75], [3.93, 0.42, 31.77], [3.93, 7.84, 29.77], [1.93, 0.45, 29.8], [1.93, 7.98, 27.86], [3.93, 0.47, 27.99], [3.93, 1.92, 37.61], [1.93, 3.4, 37.61], [1.93, 1.92, 35.66], [3.93, 3.4, 35.66], [3.93, 1.92, 33.72], [1.93, 3.4, 33.72], [1.93, 1.92, 31.77], [3.93, 3.41, 31.77], [3.93, 1.91, 29.83], [1.93, 3.38, 29.82], [1.94, 1.96, 27.57], [3.93, 3.4, 28.01], [3.93, 4.89, 37.61], [1.93, 6.37, 37.61], [1.93, 4.89, 35.66], [3.93, 6.37, 35.66], [3.93, 4.89, 33.72], [1.93, 6.37, 33.72], [1.93, 4.89, 31.76], [3.93, 6.38, 31.76], [3.93, 4.93, 29.81], [1.93, 6.38, 29.78], [1.93, 4.76, 27.9], [3.93, 6.34, 27.78]], "largest_force_eV_per_A": 0.067}, "run_times": ["structure search with the learned potential PET-MAD and D3 (64 atoms): 108 s on 16 vCPUs (AMD EPYC).", "r²SCAN+rVV10 potentials and edges of a bulk crystal in our DFT code (4 atoms): 11 s on 16 vCPUs (Intel Xeon).", "HSE06 band edges of a bulk crystal in our DFT code (4 atoms): 19 s on 16 vCPUs (AMD EPYC).", "r²SCAN+rVV10 relaxation of a slab in our DFT code, 3 runs (28 to 64 atoms): 47 to 1,994 s each on 16 vCPUs (Intel Xeon).", "r²SCAN+rVV10 single point of a slab in our DFT code, 3 runs (28 to 64 atoms): 23 to 411 s each on 16 vCPUs (AMD EPYC, Intel Xeon)."]}